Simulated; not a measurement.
{"series": "Adsorption of single atoms on hydroxylated bixbyite In₂O₃(111), with 3.4 bridging OH per nm²", "what_changes": "the element", "about": "These values are gathered from the members' own records, and the series may have further members that aren't given here. A pair of members is compared in the methods that have both. The methods disagree on it if two put it in opposite orders, each by more than any stated margin, and it's otherwise too close to tell if one is within that margin. Signs are counted likewise. A percentage is null where the mean size is within the margin. Agreement between methods doesn't show that they're right.", "quantities": [{"quantity": "adsorption energy, in eV", "methods_and_checks": ["Plane-wave PAW DFT, with one adsorbate in a periodic slab's cell. A learned potential proposed the poses, r²SCAN+rVV10 relaxed the best, and the other functionals took its lowest structure, which they relaxed again on metals and left as it was elsewhere, so another form may be lower in them. Each value is for the lowest structure found in which the adsorbate stays whole, counted from the clean slab and the free adsorbate, and is negative for binding. A member that reacted in every start, or in effect in its lowest structure, is missing. Reactions weren't searched for and no barrier was calculated, so a member with no remark on a lower product may be only metastable too. Members can also differ in their cell, as each one's coverage shows, and unlike surfaces in their slab's thickness and in how fully they're ended."], "members": [{"member": "H", "note": "0.6 per nm²; H bonded to the surface's O at 0.97 Å; on a denser k-mesh than usual; this state may have a partly filled band, so its energy may depend more than usual on the coverage; its class is unchecked against measurements; its own record has a doubt", "r²SCAN+rVV10": -2.9, "rev-vdW-DF2": -3.2, "RPBE-D3": -2.95}, {"member": "N", "note": "0.6 per nm²; N bonded to the surface's O at 1.32 Å, with 2 In–O bonds of the slab opened; its class is unchecked against measurements; its own record has a doubt", "r²SCAN+rVV10": -2.1, "rev-vdW-DF2": -2.39, "RPBE-D3": -2.13, "HSE06-D3": -2.21}, {"member": "O", "note": "0.6 per nm²; O bonded to the surface's In at 2.15 Å, with 2 In–O bonds of the slab opened; its class is unchecked against measurements", "r²SCAN+rVV10": -2.19, "rev-vdW-DF2": -2.45, "RPBE-D3": -2.05, "HSE06-D3": -2.02, "ωB97M-V": -2.09}, {"member": "F", "note": "0.6 per nm²; F bonded to the surface's In at 2.04 Å, hydrogen-bonded; its class is unchecked against measurements; its own record has a doubt", "r²SCAN+rVV10": -2.36, "rev-vdW-DF2": -2.61, "RPBE-D3": -2.27, "HSE06-D3": -1.56}, {"member": "Cl", "note": "0.6 per nm²; Cl partly bonded to the surface's In at 2.87 Å; this state may have a partly filled band, so its energy may depend more than usual on the coverage; its class is unchecked against measurements; its own record has a doubt", "r²SCAN+rVV10": -1.56, "rev-vdW-DF2": -1.54, "RPBE-D3": -1.33, "HSE06-D3": -0.85}], "agreement": {"margin": 0.05, "all methods": {"on_each_member's_sign": {"agree": 5, "disagree": 0}, "on_each_pair's_order": {"agree": 7, "disagree": 3}}, "rev-vdW-DF2 against r²SCAN+rVV10": {"on_each_member's_sign": {"agree": 5, "disagree": 0}, "on_each_pair's_order": {"agree": 10, "disagree": 0}, "mean_difference": -0.216, "mean_absolute_difference_as_percent_of_the_mean_size": 10.1, "mean_absolute_difference_in_changes_between_members_as_percent_of_their_mean_size": 23.1}, "RPBE-D3 against r²SCAN+rVV10": {"on_each_member's_sign": {"agree": 5, "disagree": 0}, "on_each_pair's_order": {"agree": 9, "disagree": 1}, "mean_difference": 0.076, "mean_absolute_difference_as_percent_of_the_mean_size": 4.9, "mean_absolute_difference_in_changes_between_members_as_percent_of_their_mean_size": 24.8}, "HSE06-D3 against r²SCAN+rVV10": {"on_each_member's_sign": {"agree": 4, "disagree": 0}, "on_each_pair's_order": {"agree": 3, "disagree": 3}, "mean_difference": 0.392, "mean_absolute_difference_as_percent_of_the_mean_size": 21.8, "mean_absolute_difference_in_changes_between_members_as_percent_of_their_mean_size": 131.3}}}]}